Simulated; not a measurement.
{"property": "local vibrational modes of a defect", "host": "zinc-blende GaAs", "formula": "GaAs", "defect": "Be on a site of Ga paired with Ga on a site of As", "symbol": "Be_Ga–Ga_As", "charge": "+1", "method": "Plane-wave PAW DFT in VASP 6.6.1, in the meta-GGA r²SCAN, was to relax the defect in a supercell, of 64 sites with a 2×2×2 k-mesh, and find its modes by finite displacements. The form and spin that it starts from were the lowest at this charge in HSE06, in a search of many sites, shapes and spins in our DFT code, on an earlier build, in which this charge is stable for some Fermi levels. That leaves out states whose carrier spreads into the host's bands. Such a search misses a lower form in about 4% of cases.", "no_result_in_r²SCAN_in_that_cell": "Its highest filled level and its lowest empty one nearly coincide. So it has no wavenumbers here, which doesn't show that the real defect lacks local modes.", "run_times": ["r²SCAN relaxation, force constants and local modes, in VASP, with no result: 2,686 s on 32 vCPUs (Intel Xeon)."]}